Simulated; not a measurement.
{"material": "P-6m2 InSe(0001) on R-3 CrGeTe₃(0001)", "family": "junctions of semiconductors and insulators", "design": {"substrate": "CrGeTe3", "film": "InSe P-6m2", "fit": 1}, "method": "One abrupt interface between two stoichiometric slabs in vacuum, at 0 K, with the film strained to the substrate. Indices are on the axes of each space group's standard setting. Each crystal was relaxed beforehand in r²SCAN+rVV10 in VASP. The learned potential PET-MAD ranked its faces and endings, and with D3 chose the arrangement, and but for magnetic metals and some other magnets set the film's thinning and inner displacements and each slab's far face, which DFT holds as they are. r²SCAN+rVV10 in our DFT code (PAW, 480 eV, dipole correction) relaxed up to 6 Å on each side of the interface, and the same atoms of each slab alone, for up to three pairs of endings. The values are those of the pair with the highest work of separation less the cost of its two cuts, which is the potential's less what the bare slabs gain in DFT. Band edges are those of the unstrained bulk crystals in HSE06, plus any spin–orbit shift, lined up by the atoms' potentials in each slab's middle, and followed to the interface along any field there. The spin–orbit shifts of CrGeTe₃ are HSE06's own, on that build. They're how far the whole zone's edges move, against the mean potential, when the coupling is turned on. The spin–orbit shifts of InSe are from r²SCAN in VASP. For InSe, VASP's first run ended with a residual of over 0.02 in its density, so the shifts are a second's, which left the kinetic energy's density unmixed.", "check_against_measurements": {"summary": "The valence offsets were compared with published measurements on 103 pairs, whatever face was measured, and the conduction offsets on 40, many of them derived from measured gaps. They were 0.91 and 0.93 eV off (root mean square). Half of the valence offsets were within 0.38 eV, but 19 missed by over 1 eV, and the worst by 3.9 eV. Sorted afterwards, those with a face that is said to be made neutral by a partly filled plane, or with a warning of a field, did no better than predicting no change, and those with a gap of over 6 eV were about 1.2 eV off. The work and the dipole are unchecked. About a fifth of the library was added after this comparison: most of its magnets, ordered alloys and semimetals, every crystal of over 24 atoms, and those with Pr, Nd or a noble gas.", "properties": {"valence offset": {"bar": "missed, with a mean error in a change of 0.92 eV, against a bar of 0.35 and 1.76 for predicting no change", "least_change_taken_as_resolved": "0.95 eV"}, "conduction offset": {"bar": "missed, with a mean error in a change of 0.70 eV, against a bar of 0.35 and 1.42 for predicting no change", "least_change_taken_as_resolved": "0.95 eV"}}}, "known_limit": "Our DFT code often warns that a k-mesh, which is shifted off Γ, lacks the crystal's symmetry. For 107 bulk crystals with that warning, the HSE06 gaps were within 0.1 eV of VASP's. Its effect on the slabs is untested.", "warnings": ["HSE06 can miss a magnet's gap by over 1 eV. It makes those of iron(III)'s and chromium(III)'s oxides too wide, and those of manganese(II)'s compounds too narrow.", "Nothing tests how far the two crystals would react in time, or whether this interface could be grown. Other faces, endings or oxygen contents can give very different values."], "caution": "Some of these results are doubtful; see the notes after them.", "substrate": {"formula": "CrGeTe3", "space_group": "R-3", "lattice_lengths_A": [6.875, 6.875, 20.793], "face": "(0001)", "cells_in_the_ending": 1, "outer_planes_before_relaxing": "Te₃, Ge at 0.5 Å, Cr₂ at 1.7 Å, Ge at 2.9 Å", "on_the_relaxed_bare_face": "each element's outermost atom lies at a depth of 0.0 Å for Te, 0.5 Å for Ge and 1.7 Å for Cr", "hse06_gap_eV": 0.55, "r2scan_rvv10_gap_without_spin_orbit_coupling_eV": 0.65, "spin_orbit_coupling_included": true, "bare_ionisation_energy_eV": 5.11, "bare_electron_affinity_eV": 4.56}, "film": {"formula": "InSe", "space_group": "P-6m2", "lattice_lengths_A": [4.026, 4.026, 16.891], "face": "(0001)", "cells_in_the_ending": 1, "outer_planes_before_relaxing": "Se, In at 1.3 Å", "on_the_relaxed_bare_face": "each element's outermost atom lies at a depth of 0.0 Å for Se and 1.3 Å for In", "note": "The lattice lengths are the unstrained crystal's, and the bare levels the strained film's.", "hse06_gap_eV": 1.11, "r2scan_rvv10_gap_without_spin_orbit_coupling_eV": 0.79, "spin_orbit_coupling_included": true, "bare_ionisation_energy_eV": 5.64, "bare_electron_affinity_eV": 4.53}, "fit": "3 cells of InSe(0001) on 1 of CrGeTe₃(0001), with [10-10] along [2-1-10], in 40.9 Å² and 88 atoms; the film is strained by −1.4% and −1.4% in the plane and +1.1% along its normal", "values": {"valence_offset_eV": -0.49, "conduction_offset_eV": 0.07, "work_of_separation_J_per_m2": 0.27, "shortest_distance_across_A": 3.88, "interface_dipole_eV": 0.04, "alignment": "between types I and II, as the two conduction edges are nearly level"}, "standard_errors": {}, "definitions": {"valence_offset_eV": "The film's valence edge less the substrate's.", "conduction_offset_eV": "The film's conduction edge less the substrate's.", "work_of_separation_J_per_m2": "The energy to part the interface into two relaxed slabs, with the film still strained.", "shortest_distance_across_A": "The shortest distance between an atom of the substrate and one of the film.", "interface_dipole_eV": "How far joining raises the film's levels against the substrate's, from where a common vacuum level puts them."}, "search": ["the learned potential PET-MAD, with D3's dispersion, relaxed 32 placings, and has a work of separation of 0.29 J/m² for this one", "CrGeTe₃ ends, before relaxing and in one cell of its face, in Te₃, Ge at 0.5 Å, Cr₂ at 1.7 Å, Ge at 2.9 Å", "InSe ends, before relaxing and in one cell of its face, in Se, In at 1.3 Å", "the potential has no spin, and was given Al in place of Cr", "in the search, magnetic CrGeTe₃ kept its bulk's structure throughout"], "other_endings": [], "bonding": "shortest distance across 3.88 Å (Se–Ge, the film's atom first); contacts within 1.17 times their covalent radii and 0.7 Å of both atoms' shortest: none", "magnetism": ["bulk CrGeTe₃ is ferromagnetic, with 3.3 µB on Cr and 3.0 µB for each formula unit, which came lowest from 8 collinear starts in VASP's r²SCAN before it was relaxed, though another nearly ties with it; longer and non-collinear orders weren't tried, and the real crystal's may differ", "in our DFT code's spheres, which differ from VASP's, its magnetic atoms nearest the interface have 3.2 µB on Cr, against 3.2 µB on Cr at the bare face; inside the slab they have 3.2 µB on Cr", "CrGeTe₃'s spin–orbit shifts are for one arbitrary direction of its spins", "with spins started as in the bulk, the joined cell has 24.0 µB, and its parts 24.0"], "moments_of_the_structures_atoms_bohr_magnetons": [-0.09, -0.09, -0.09, 0.03, 3.2, 3.19, 0.03, -0.09, -0.09, -0.09, -0.09, -0.09, -0.09, 0.03, 3.2, 3.2, 0.03, -0.09, -0.09, -0.09, -0.09, -0.09, -0.09, 0.03, 3.2, 3.2, 0.03, -0.09, -0.09, -0.09, -0.09, -0.09, -0.09, 0.03, 3.19, 3.2, 0.03, -0.09, -0.09, -0.09, 0.0, -0.0, 0.0, 0.0, 0.0, 0.0, 0.0, 0.0, 0.0, 0.0, -0.0, -0.0, -0.0, -0.0, -0.0, -0.0, 0.0, -0.0, 0.0, 0.0, 0.0, 0.0, 0.0, 0.0, 0.0, 0.0, -0.0, -0.0, -0.0, -0.0, -0.0, -0.0, 0.0, 0.0, 0.0, -0.0, 0.0, 0.0, 0.0, -0.0, 0.0, 0.0, -0.0, -0.0, -0.0, -0.0, -0.0, -0.0], "structure": {"cell_A": [[6.875, 0.0, 0.0], [3.438, 5.954, 0.0], [0.0, 0.0, 71.68]], "symbols": "Te Te Te Ge Cr Cr Ge Te Te Te Te Te Te Ge Cr Cr Ge Te Te Te Te Te Te Ge Cr Cr Ge Te Te Te Te Te Te Ge Cr Cr Ge Te Te Te Se In In Se Se In In Se Se In In Se Se In In Se Se In In Se Se In In Se Se In In Se Se In In Se Se In In Se Se In In Se Se In In Se Se In In Se", "substrate_atoms": 40, "positions_from_the_learned_potential_A": [[2.15, 0.2, 6.54], [5.62, 1.76, 6.54], [2.54, 3.99, 6.54], [6.88, 3.97, 7.07], [3.44, 1.98, 8.24], [6.88, 0.0, 8.29], [6.88, 3.97, 9.46], [1.29, 1.78, 9.99], [4.69, 0.22, 9.99], [4.34, 3.95, 9.99], [9.03, 4.17, 13.47], [5.62, 5.73, 13.47], [5.97, 2.0, 13.47], [3.44, 1.98, 14.0], [3.44, 5.95, 15.17], [6.88, 3.97, 15.22], [3.44, 1.98, 16.39], [8.16, 5.75, 16.92], [4.69, 4.19, 16.92], [7.78, 1.96, 16.92], [5.59, 2.19, 20.4], [2.19, 3.75, 20.4], [2.54, 0.02, 20.4], [3.44, 5.95, 20.94], [6.88, 3.97, 22.1], [3.44, 1.98, 22.15], [3.44, 5.95, 23.32], [4.72, 3.77, 23.85], [8.13, 2.21, 23.85], [7.78, 5.93, 23.85], [2.15, 0.2, 27.33], [5.62, 1.76, 27.33], [2.54, 3.99, 27.33], [6.88, 3.97, 27.87], [3.44, 1.98, 29.04], [6.88, 0.0, 29.08], [6.88, 3.97, 30.25], [1.29, 1.78, 30.78], [4.69, 0.22, 30.78], [4.34, 3.95, 30.78], [8.03, 5.93, 65.14], [5.73, 5.93, 63.84], [5.74, 5.94, 61.05], [8.03, 5.94, 59.75], [3.44, 1.97, 56.6], [8.02, 5.94, 55.3], [8.03, 5.94, 52.51], [3.44, 1.97, 51.21], [8.02, 5.94, 48.06], [5.73, 5.94, 46.76], [5.74, 5.94, 43.97], [8.03, 5.94, 42.67], [3.44, 1.97, 39.52], [8.02, 5.94, 38.22], [8.03, 5.94, 35.43], [3.44, 1.97, 34.13], [1.15, 1.96, 65.14], [5.73, 1.96, 63.84], [5.74, 1.97, 61.05], [1.15, 1.97, 59.75], [6.88, 3.96, 56.6], [1.15, 1.97, 55.3], [1.15, 1.97, 52.51], [6.88, 3.96, 51.21], [1.15, 1.97, 48.06], [5.73, 1.97, 46.76], [5.74, 1.97, 43.97], [1.15, 1.97, 42.67], [6.88, 3.96, 39.52], [1.15, 1.97, 38.22], [1.15, 1.97, 35.43], [6.88, 3.96, 34.13], [4.59, 3.95, 65.14], [2.3, 3.95, 63.84], [2.3, 3.96, 61.05], [4.59, 3.96, 59.75], [3.44, 5.94, 56.6], [4.58, 3.96, 55.3], [4.59, 3.96, 52.51], [3.44, 5.94, 51.21], [4.59, 3.96, 48.06], [2.29, 3.96, 46.76], [2.3, 3.96, 43.97], [4.59, 3.96, 42.67], [3.44, 5.94, 39.52], [4.59, 3.96, 38.22], [4.59, 3.96, 35.43], [3.44, 5.95, 34.13]], "relaxed_positions_A": [[2.15, 0.2, 6.54], [5.62, 1.76, 6.54], [2.54, 3.99, 6.54], [6.88, 3.97, 7.07], [3.44, 1.98, 8.24], [6.88, 0.0, 8.29], [6.88, 3.97, 9.46], [1.29, 1.78, 9.99], [4.69, 0.22, 9.99], [4.34, 3.95, 9.99], [9.03, 4.17, 13.47], [5.62, 5.73, 13.47], [5.97, 2.0, 13.47], [3.44, 1.98, 14.0], [3.44, 5.95, 15.17], [6.88, 3.97, 15.22], [3.44, 1.98, 16.39], [8.16, 5.75, 16.92], [4.69, 4.19, 16.92], [7.78, 1.96, 16.92], [5.59, 2.19, 20.4], [2.19, 3.75, 20.4], [2.54, 0.02, 20.4], [3.44, 5.95, 20.94], [6.88, 3.97, 22.1], [3.44, 1.98, 22.15], [3.44, 5.95, 23.32], [4.72, 3.77, 23.85], [8.13, 2.21, 23.85], [7.78, 5.93, 23.85], [2.15, 0.2, 27.33], [5.62, 1.76, 27.33], [2.54, 3.99, 27.33], [6.88, 3.97, 27.87], [3.44, 1.98, 29.04], [6.88, 0.0, 29.08], [6.88, 3.97, 30.25], [1.29, 1.78, 30.78], [4.69, 0.22, 30.78], [4.34, 3.95, 30.78], [8.03, 5.93, 65.14], [5.73, 5.93, 63.84], [5.74, 5.94, 61.05], [8.03, 5.94, 59.75], [3.44, 1.97, 56.6], [8.02, 5.94, 55.3], [8.03, 5.94, 52.51], [3.44, 1.97, 51.21], [8.02, 5.94, 48.06], [5.73, 5.94, 46.76], [5.74, 5.94, 43.97], [8.03, 5.94, 42.67], [3.44, 1.97, 39.52], [8.02, 5.94, 38.22], [8.03, 5.94, 35.43], [3.44, 1.97, 34.13], [1.15, 1.96, 65.14], [5.73, 1.96, 63.84], [5.74, 1.97, 61.05], [1.15, 1.97, 59.75], [6.88, 3.96, 56.6], [1.15, 1.97, 55.3], [1.15, 1.97, 52.51], [6.88, 3.96, 51.21], [1.15, 1.97, 48.06], [5.73, 1.97, 46.76], [5.74, 1.97, 43.97], [1.15, 1.97, 42.67], [6.88, 3.96, 39.52], [1.15, 1.97, 38.22], [1.15, 1.97, 35.43], [6.88, 3.96, 34.13], [4.59, 3.95, 65.14], [2.3, 3.95, 63.84], [2.3, 3.96, 61.05], [4.59, 3.96, 59.75], [3.44, 5.94, 56.6], [4.58, 3.96, 55.3], [4.59, 3.96, 52.51], [3.44, 5.94, 51.21], [4.59, 3.96, 48.06], [2.29, 3.96, 46.76], [2.3, 3.96, 43.97], [4.59, 3.96, 42.67], [3.44, 5.94, 39.52], [4.59, 3.96, 38.22], [4.59, 3.96, 35.43], [3.44, 5.95, 34.13]], "largest_force_eV_per_A": 0.057}, "notes_on_the_results": {"warnings": ["The comparison with measurements had no search of the whole zone, and took every spin–orbit shift from r²SCAN, so it doesn't test how the edges of CrGeTe₃ are found here."]}, "run_times": ["structure search with the learned potential PET-MAD and D3 (88 atoms): 131 s on 16 vCPUs (AMD EPYC).", "r²SCAN+rVV10 potentials and edges of a bulk crystal in our DFT code, 2 runs (8 to 10 atoms): 7 to 16 s each on 16 vCPUs (AMD EPYC).", "HSE06 band edges of a bulk crystal in our DFT code, 2 runs (8 to 10 atoms): 10 to 57 s each on 16 vCPUs (AMD EPYC, Intel Xeon).", "r²SCAN+rVV10 relaxation of a slab in our DFT code, 3 runs (40 to 88 atoms): 50 to 275 s each on 16 vCPUs (AMD EPYC).", "r²SCAN+rVV10 single point of a slab in our DFT code, 3 runs (40 to 88 atoms): 40 to 1,210 s each on 16 vCPUs (AMD EPYC, Intel Xeon).", "HSE06 band edges of CrGeTe₃, at listed points and over the zone, in our DFT code (10 atoms): 70 s on 16 vCPUs (AMD EPYC).", "HSE06 band edges of CrGeTe₃ over the zone, without and with spin–orbit coupling, each started from r²SCAN, in our DFT code (10 atoms): 4,321 s on 16 vCPUs (Intel Xeon).", "HSE06 band edges of InSe, at listed points and over the zone, in our DFT code (8 atoms): 28 s on 16 vCPUs (Intel Xeon)."]}